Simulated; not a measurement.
{"formula": "PdAlCr4S8", "space_group": "I-4m2", "property": "effective masses", "method": {"name": "r²SCAN without spin–orbit coupling or phonons, as the bare bands' conductivity masses, averaged over each edge's carriers at 300 K", "program": "The DFT code and BoltzTraP2 26.3.1", "known_error": "We have no test on magnets or on bands as narrow as its electrons', whose masses depend strongly on the functional, and whose real carriers often hop as small polarons."}, "notes": ["A carrier's mass is the harmonic mean over directions.", "The distance to the next band is the least at one k-point, among the states within 0.1 eV of the edge.", "Spin–orbit coupling splits a degenerate valence top, and can make the holes' density-of-states mass lighter.", "The moments are held in their order, which a real crystal may have lost at 300 K. Another order, even of nearly the same energy, can halve or double a heavy mass.", "The remaining notes are on the crystal's structure and ground state.", "r²SCAN can choose the wrong magnetic order, or give one to a crystal that really has none."], "caution": "Some of these results are doubtful; see the notes after them.", "structure": {"cell": {"a": 7.176, "c": 9.675}, "sites": [["Pd", "2a", 0, 0, 0], ["Al", "2c", 0, 0.5, 0.25], ["Cr", "8i", 0.2609, 0, 0.3715], ["S", "8i", 0.2303, 0, 0.6222], ["S", "8i", 0.2793, 0, 0.1245]], "relaxed_in": "r²SCAN", "starting_structure": "a guess, made by putting other elements into another crystal's structure, and relaxing or resizing it with learned potentials"}, "values": {"electron_mass_mₑ": 7.5, "electron_masses_by_direction_mₑ": {"in the ab plane": 9.2, "along c": 5.4}, "electron_density_of_states_mass_mₑ": 5.7, "effective_density_of_conduction_states_at_300_K_per_cm3": 3.4e+20, "distance_to_the_next_conduction_band_of_its_spin_eV": 0.66, "hole_mass_mₑ": 2.3, "hole_masses_by_direction_mₑ": {"in the ab plane": 1.9, "along c": 3.6}, "hole_density_of_states_mass_mₑ": 4.0, "effective_density_of_valence_states_at_300_K_per_cm3": 2e+20, "distance_to_the_next_valence_band_of_its_spin_eV": 0.0}, "ground_state": {"method": "r²SCAN", "program": "dft", "energy_above_hull_meV_per_atom": 15, "magnetic_order": "antiferromagnetic"}, "notes_on_the_results": {"notes": ["Two bands of one spin meet at the valence top.", "HSE06 puts a band edge in another valley, so the masses may differ from these.", "The gap of these bands, 0.44 eV, is well under HSE06's, 1.35, but HSE06 can overstate the gaps of such compounds, so either may be the nearer.", "The real crystal may be a metal, without these band edges.", "The magnetic cell is twice as large as the crystal's primitive cell. That folds the bands, so the next band can be the same one, brought from another wavevector.", "The remaining notes are on the crystal's structure and ground state.", "The crystal's relaxation began in space group F-43m with 14 atoms in the primitive cell, and didn't keep that symmetry.", "Against the structure on which the magnetic orders were first compared, the lowest one's relaxation strains the crystal by up to 3.4% and shifts atoms by up to 0.13 Å.", "Without a U, the gap in r²SCAN of a compound with moments on an open d shell can be several times too narrow."]}, "run_times": {"this_property": ["r²SCAN single point with band energies, 5 runs (28 atoms, 72 k-points, spin-polarised): from 29 s (bands at 18 k-points) to 4.5 min (bands at 320 k-points) on 16 vCPUs (AMD EPYC), summing to 14 min.", "BoltzTraP2, band interpolation and Boltzmann transport (28 atoms, 12 bands, 291 irreducible k-points): 4 s on 4 vCPUs (AMD EPYC).", "Together these used 3.6 vCPU-hours."]}}